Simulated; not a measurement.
{"series": "Adsorption of the hydrides of C, N, O and F on hydroxylated β-Ga₂O₃(010), with 5.8 terminal OH and 5.8 bridging OH per nm²", "what_changes": "the element", "about": "These values are gathered from the members' own records, and the series may have further members that aren't given here. A pair of members is compared in the methods that have both. The methods disagree on it if two put it in opposite orders, each by more than any stated margin, and it's otherwise too close to tell if one is within that margin. Signs are counted likewise. A percentage is null where the mean size is within the margin. Agreement between methods doesn't show that they're right.", "quantities": [{"quantity": "adsorption energy, in eV", "methods_and_checks": ["Plane-wave PAW DFT, with one adsorbate in a periodic slab's cell. A learned potential proposed the poses, r²SCAN+rVV10 relaxed the best, and the other functionals took its lowest structure, which they relaxed again on metals and left as it was elsewhere, so another form may be lower in them. Each value is for the lowest structure found in which the adsorbate stays whole, counted from the clean slab and the free adsorbate, and is negative for binding. A member that reacted in every start, or in effect in its lowest structure, is missing. Reactions weren't searched for and no barrier was calculated, so a member with no remark on a lower product may be only metastable too. Members can also differ in their cell, as each one's coverage shows, and unlike surfaces in their slab's thickness and in how fully they're ended."], "members": [{"member": "CH4", "note": "0.7 per nm²; no bond to the surface; counted from a metastable form of the clean slab; its class is unchecked against measurements", "r²SCAN+rVV10": -0.25, "rev-vdW-DF2": -0.19, "RPBE-D3": -0.24, "HSE06-D3": -0.24, "ωB97M-V": -0.26}, {"member": "NH3", "note": "0.7 per nm²; N bonded to the surface's Ga at 2.10 Å, hydrogen-bonded; counted from a metastable form of the clean slab; its class is unchecked against measurements", "r²SCAN+rVV10": -1.2, "rev-vdW-DF2": -1.04, "RPBE-D3": -1.03, "HSE06-D3": -1.09, "ωB97M-V": -1.14}, {"member": "H2O", "note": "0.7 per nm²; O bonded to the surface's Ga at 2.07 Å, hydrogen-bonded; counted from a metastable form of the clean slab; its class is unchecked against measurements", "r²SCAN+rVV10": -0.98, "rev-vdW-DF2": -0.77, "RPBE-D3": -0.68, "HSE06-D3": -0.81, "ωB97M-V": -0.88}, {"member": "HF", "note": "0.7 per nm²; hydrogen-bonded; counted from a metastable form of the clean slab; the search also met a lower product of a reaction, at -1.23 eV in r²SCAN+rVV10; its class is unchecked against measurements", "r²SCAN+rVV10": -0.86, "rev-vdW-DF2": -0.78, "RPBE-D3": -0.69, "HSE06-D3": -0.8, "ωB97M-V": -0.74}], "agreement": {"margin": 0.05, "all methods": {"on_each_member's_sign": {"agree": 4, "disagree": 0}, "on_each_pair's_order": {"agree": 5, "disagree": 0, "too_close_to_tell": 1}}, "rev-vdW-DF2 against r²SCAN+rVV10": {"on_each_member's_sign": {"agree": 4, "disagree": 0}, "on_each_pair's_order": {"agree": 5, "disagree": 0, "too_close_to_tell": 1}, "mean_difference": 0.127, "mean_absolute_difference_as_percent_of_the_mean_size": 15.5, "mean_absolute_difference_in_changes_between_members_as_percent_of_their_mean_size": 17.8}, "RPBE-D3 against r²SCAN+rVV10": {"on_each_member's_sign": {"agree": 4, "disagree": 0}, "on_each_pair's_order": {"agree": 5, "disagree": 0, "too_close_to_tell": 1}, "mean_difference": 0.162, "mean_absolute_difference_as_percent_of_the_mean_size": 19.8, "mean_absolute_difference_in_changes_between_members_as_percent_of_their_mean_size": 29.3}, "HSE06-D3 against r²SCAN+rVV10": {"on_each_member's_sign": {"agree": 4, "disagree": 0}, "on_each_pair's_order": {"agree": 5, "disagree": 0, "too_close_to_tell": 1}, "mean_difference": 0.0875, "mean_absolute_difference_as_percent_of_the_mean_size": 10.6, "mean_absolute_difference_in_changes_between_members_as_percent_of_their_mean_size": 17.8}, "ωB97M-V against r²SCAN+rVV10": {"on_each_member's_sign": {"agree": 4, "disagree": 0}, "on_each_pair's_order": {"agree": 6, "disagree": 0}, "mean_difference": 0.0675, "mean_absolute_difference_as_percent_of_the_mean_size": 8.8, "mean_absolute_difference_in_changes_between_members_as_percent_of_their_mean_size": 14.5}}}]}